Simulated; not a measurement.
{"property": "how strain changes a point defect's energies", "host": "4H-SiC", "formula": "SiC", "defect": "Mg on a site of Si paired with a vacancy of Si", "symbol": "Mg_Si–v_Si", "method": "Plane-wave PAW DFT, in a supercell of 400 sites with one k-point at Γ, Gaussian smearing of 0.01 eV and no symmetry, at 0 K and without vibrations, dispersion or spin–orbit coupling. Each charge starts from its own lowest site, structure and spin, which a search of many sites, rebonded shapes and random moves had found in r²SCAN and HSE06, without strain and with an older build. HSE06 relaxed the atoms to 0.005 eV/Å without strain, and to 0.01 at each strain of the series. DD-r²SCAN and r²SCAN each moved the atoms again, without strain. Each method has its own lattice and elastic constants, and its cutoff's middle is 390 eV in HSE06, 450 eV in DD-r²SCAN and 450 eV in r²SCAN. DD-r²SCAN is a dielectric-dependent global hybrid on r²SCAN, whose 15.1% of exact exchange is the inverse of r²SCAN's optical permittivity. G₀W₀ gives only the slope of the host's gap, on r²SCAN's orbitals and lattice and among 6×6×2 k-points. Each relaxed cell was searched for lower electronic states, with an open shell's net spin held. A strained one starts from the unstrained structure and magnetic order, so another form may come lower under strain. Dipoles come from the stress less the perfect supercell's, averaged over the defect's own symmetry. Charged formation energies have Kumagai and Oba's correction, with r²SCAN's static permittivity and its slope in the strain. Their dipoles take the band edge's own slope, in place of the program's estimated offset.", "known_error": "Against measurements, and as a share of their mean size, HSE06 missed the volumes of 12 dopants in Si, Ge, GaAs and diamond by 20% on average, the pressure shifts of 16 levels in Si, Ge, GaAs and InP by 19%, and the traceless dipoles of 6 defects in Si and diamond by 26%, with every clear sign right. Most of those levels' shifts are largely the band's own. No other host was checked, and so no oxide or nitride.", "definitions": "Strain and stress are positive in tension. The conventional cell's a lies along x and its b in the plane of x and y, and tensors are listed as xx, yy, zz, yz, xz and xy. The elastic dipole is minus the formation energy's slope in the strain, with the atoms' chemical potentials fixed. The relaxation volume is that energy's slope in the pressure, where 1 Å³ is 6.24 meV/GPa. It's the crystal's change of volume at a fixed number of sites. An atom's listed neighbours are only its nearest, and may leave out bonds that are over about a tenth longer. So these volumes and the series leave out the new site that a vacancy's atom may take elsewhere, which its formation volume and enthalpy would include. A charged defect's values depend on where its electrons go, and have the Fermi level tied to the valence band's top unless they name the conduction band. Where a strain splits either edge, dipoles and slopes take its mean, while the series takes the highest valence state and the lowest conduction one. Under biaxial strain the crystal is a film on the named plane with a free face, and under uniaxial stress a bar along the named direction with free sides, both by linear elasticity. Slopes are for the printed orientation under each equivalent plane or direction. The series takes at each sign the one that lowers the energy most, as if the defect could turn. The values hold only for the printed form and its copies under the host's symmetry. Any form on an unlike site or along an unlike bond (basal instead of along c, or the reverse) wasn't strained, though it can lie close in energy and have slopes of the other sign.", "notes": ["At the charge +1: Another spin lay close in the search, so the spin is uncertain.", "By the search it can also take the charge -4, -3, -2, -1 and 0, at which it wasn't strained.", "In HSE06 the search for lower electronic states lowered the charge +1 by 0.04 eV, and the values are for that lower state."], "host_crystal": {"space_group": "P6_3mc", "a_b_c_Å": {"HSE06": [3.073, 3.073, 10.056], "DD-r²SCAN": [3.069, 3.069, 10.048], "r²SCAN": [3.078, 3.078, 10.077]}, "volume_per_atom_Å3": {"HSE06": 10.28, "DD-r²SCAN": 10.25, "r²SCAN": 10.33}, "bulk_modulus_GPa": {"HSE06": 233, "DD-r²SCAN": 235, "r²SCAN": 227}, "elastic_constants_in_HSE06_GPa": {"C11": 528, "C12": 115, "C13": 58, "C33": 577, "C44": 171, "C66": 207}, "band_gap_eV": {"HSE06": 3.15, "DD-r²SCAN": 3.51, "r²SCAN": 2.61}, "gap_under_pressure_meV_per_GPa": {"HSE06": 2.4, "DD-r²SCAN": 3.0, "r²SCAN": 2.2, "G₀W₀": 4.4}, "dipole_to_add_per_unit_charge_for_the_conduction_band_in_HSE06_eV": [-2.6, -2.6, 6.7, 0.0, 0.0, 0.0]}, "states": [{"charge": 1, "net_spin_μB": 1, "structure_in_HSE06": {"point_group_within_0.04_Å": "1", "in_words": "One Mg has 3 C at 2.09 to 2.19 Å and 1 C at 2.48 Å, and lies 0.27 Å from a site of Si, which in the perfect crystal has 4 neighbours at a mean 1.88 Å. One C lies between the sites, with 1 C at 1.39 Å and 2 Si at 1.94 to 1.96 Å. One C lies between the sites, with 1 C at 1.39 Å and 2 Si at 1.93 to 1.94 Å. A site of C, which in the perfect crystal has 4 neighbours at a mean 1.88 Å, is empty, with 1 Mg at 1.62 Å and 2 Si at 2.00 Å from its middle. A site of C, which in the perfect crystal has 4 neighbours at a mean 1.88 Å, is empty, with 2 Si at 1.97 Å and 1 Si at 2.20 Å from its middle. A site of Si, which in the perfect crystal has 4 neighbours at a mean 1.88 Å, is empty, with 2 C at 2.11 to 2.12 Å from its middle. The host's other largest moves are Si by 0.32 Å. The largest moments, in μB, are 0.57 on C, -0.56 on C and 0.41 on C.", "nearest_atoms_Å": ["C -0.28 -0.45 -0.34", "Mg 1.70 -1.73 0.42", "C -0.99 0.75 -0.35", "Si -1.09 1.58 -2.09", "Si 0.34 -0.91 -2.12", "Si -2.72 0.63 0.53", "Si -1.31 -1.86 0.53", "C 1.88 -1.86 2.51", "C 2.09 1.76 -0.21", "C 1.89 -3.77 -0.18", "C 0.37 0.78 2.62", "C 3.62 -0.89 -0.20", "Si -1.15 3.73 0.62"]}, "Bader_charges_and_volumes_in_HSE06": "Mg +1.64 e and 5.7 Å³; C -1.50 e and 14.8 Å³; C -1.35 e and 14.4 Å³; the perfect host's C -2.87 e and 16.3 Å³; the perfect host's Si +2.87 e and 4.3 Å³", "elastic_dipole_eV": {"HSE06": [15.5, 7.7, 16.7, 1.3, -3.1, 7.5], "DD-r²SCAN": [15.3, 7.9, 16.6, 1.4, -3.3, 7.9], "r²SCAN": [15.0, 6.7, 16.7, 1.1, -3.7, 7.0]}, "relaxation_volume_Å3": {"HSE06": 9.2, "DD-r²SCAN": 9.1, "r²SCAN": 9.0}, "relaxation_volume_with_the_Fermi_level_at_the_conduction_band_Å3": {"HSE06": 9.5, "DD-r²SCAN": 9.6, "r²SCAN": 9.4}, "slopes_of_the_formation_energy": {"meV_per_%_of_biaxial_strain": {"(0 0 1)": {"HSE06": -198, "DD-r²SCAN": -202, "r²SCAN": -187}}, "meV_per_%_of_strain_under_uniaxial_stress": {"[1 0 0]": {"HSE06": -125, "DD-r²SCAN": -125, "r²SCAN": -124}, "[1 1 0]": {"HSE06": -133, "DD-r²SCAN": -140, "r²SCAN": -123}, "[0 1 0]": {"HSE06": 23, "DD-r²SCAN": 24, "r²SCAN": 23}}}}], "agreement_of_the_methods": "Each of the defect's volumes and slopes has 3 methods. Of the 6 that aren't close to zero, they agree on every sign, and their range is a median 4% of the largest size.", "series_in_HSE06": {"hydrostatic_pressure": {"volume_change_%": [-1.5, 0.0, 1.5], "pressure_GPa": [3.6, 0.0, -3.38], "band_gap_eV": [3.154, 3.146, 3.137], "charge_+1": {"change_in_formation_energy_meV": [190, 0, -209], "the_same_at_the_conduction_band_meV": [198, 0, -218], "mean_distance_from_Mg_to_its_3_nearest_C_Å": [2.127, 2.137, 2.146], "mean_distance_from_an_empty_site_of_Si_to_its_neighbours_less_any_that_has_left_its_site_Å": [2.088, 2.115, 2.142]}}, "biaxial_strain_on_(0 0 1)": {"strain_%": [-2.0, -1.0, 0.0, 1.0, 2.0], "stress_GPa": [-13.71, -6.58, 0.0, 6.06, 11.62], "volume_change_per_unit_strain": 1.8, "band_gap_eV": [2.986, 3.073, 3.146, 3.145, 3.042], "rise_of_the_valence_top_beyond_its_mean_slope_meV": [14, 3, 0, 62, 158], "charge_+1": {"change_in_formation_energy_meV": [253, 164, 0, -176, -391], "the_same_at_the_conduction_band_meV": [93, 91, 0, -177, -495], "mean_distance_from_Mg_to_its_3_nearest_C_Å": [2.112, 2.125, 2.137, 2.147, 2.155], "mean_distance_from_an_empty_site_of_Si_to_its_neighbours_less_any_that_has_left_its_site_Å": [2.075, 2.095, 2.115, 2.135, 2.155]}}, "uniaxial_stress_along_[1 0 0]_unless_another_is_named": {"strain_%": [-1.0, 0.0, 1.0], "stress_GPa": [-5.12, 0.0, 4.87], "volume_change_per_unit_strain": 0.71, "band_gap_eV": [3.04, 3.146, 3.068], "rise_of_the_valence_top_beyond_its_mean_slope_meV": [55, 0, 50], "charge_+1": {"direction": ["[0 1 0]", null, "[1 1 0]"], "change_in_formation_energy_meV": [19, 0, -115], "the_same_at_the_conduction_band_meV": [-87, 0, -193], "mean_distance_from_Mg_to_its_3_nearest_C_Å": [2.136, 2.137, 2.143], "mean_distance_from_an_empty_site_of_Si_to_its_neighbours_less_any_that_has_left_its_site_Å": [2.114, 2.115, 2.127]}}}, "run_times": ["HSE06 relaxation and search for lower states of the perfect supercell, in the DFT code (400 atoms): 36 s on one H200.", "HSE06 relaxation and search for lower states, in the DFT code (399 atoms): 63 s on one H100.", "HSE06 relaxations and searches for lower states under strain of the perfect supercell, in the DFT code, 3 runs (400 atoms): 63 to 113 s each on one H200.", "HSE06 relaxations and searches for lower states under strain of the perfect supercell, in the DFT code (400 atoms): 61 s on one H100.", "HSE06 relaxations and searches for lower states under strain, in the DFT code (399 atoms): 237 s on one H100.", "DD-r²SCAN relaxation and search for lower states of the perfect supercell, in the DFT code (400 atoms): 45 s on one H100.", "DD-r²SCAN relaxation and search for lower states, in the DFT code (399 atoms): 58 s on one H100.", "r²SCAN relaxation and search for lower states of the perfect supercell, in the DFT code (400 atoms): 122 s on 16 vCPUs (AMD EPYC).", "r²SCAN relaxation and search for lower states, in the DFT code (399 atoms): 538 s on 16 vCPUs (Intel Xeon 6975P-C)."]}